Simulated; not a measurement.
{"formula": "ScOsH5", "space_group": "Cmcm", "property": "effective masses", "method": {"name": "r²SCAN without spin–orbit coupling or phonons, as the bare bands' conductivity masses, averaged over each edge's carriers at 300 K", "program": "The DFT code and BoltzTraP2 26.3.1", "known_error": "We have no test on the edges of a gap that may lie between d levels, whose masses depend strongly on the functional."}, "notes": ["A carrier's mass is the harmonic mean over directions.", "The distance to the next band is the least at one k-point, among the states within 0.1 eV of the edge.", "Spin–orbit coupling on its heavy atoms can change the masses markedly.", "Coordinates of k are in the reciprocal axes of the conventional cell.", "The remaining notes are on the crystal's structure and ground state.", "The gap in r²SCAN is typically 20 to 30% too narrow, by our tests.", "With spin–orbit coupling a gap in r²SCAN is usually too narrow, so it needn't be nearer the real one than the gap without."], "values": {"electron_mass_mₑ": 0.93, "electron_masses_by_direction_mₑ": {"along c": 0.47, "along b": 1.4, "along a": 2.6}, "electron_density_of_states_mass_mₑ": 2.9, "effective_density_of_conduction_states_at_300_K_per_cm3": 1.2e+20, "conduction_bottom_at": "near k = (0.19, 0, 0.33)", "distance_to_the_next_conduction_band_eV": 0.24, "hole_mass_mₑ": 1.2, "hole_masses_by_direction_mₑ": {"along c": 0.43, "along a": 9.8, "along b": 38}, "hole_density_of_states_mass_mₑ": 6.6, "effective_density_of_valence_states_at_300_K_per_cm3": 4.3e+20, "valence_top_at": "zone-boundary point k = (0.5, 0.5, 0)", "distance_to_the_next_valence_band_eV": 0.08}, "structure": {"cell": {"a": 4.539, "b": 8.076, "c": 5.889}, "sites": [["Sc", "4c", 0, 0.3231, 0.25], ["Os", "4a", 0, 0, 0], ["H", "4c", 0, 0.8782, 0.25], ["H", "16h", 0.2237, 0.3697, 0.5628]], "relaxed_in": "r²SCAN", "starting_structure": "a guess, made by putting other elements into another crystal's structure, and relaxing or resizing it with learned potentials"}, "ground_state": {"method": "r²SCAN", "program": "dft", "energy_above_hull_meV_per_atom": 0, "magnetic_order": "none"}, "run_times": {"this_property": ["r²SCAN single point with band energies, 3 runs (14 atoms, 90 k-points): from 5 s (bands at 2 k-points) to 8 s (bands at 59 k-points) on 4 vCPUs (AMD EPYC), summing to 21 s.", "r²SCAN single point with band energies, 4 runs (14 atoms, 90 k-points): from 5 s (bands at 278 k-points) to 10 s (bands at 320 k-points) on 16 vCPUs, summing to 30 s.", "BoltzTraP2, band interpolation and Boltzmann transport (14 atoms, 4 bands, 636 irreducible k-points): 35 s on 4 vCPUs (AMD EPYC).", "Together these used 12 vCPU-minutes."]}}